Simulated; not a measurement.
{"property": "nucleation of a metal on a surface: a small cluster, flat against heaped", "metal": "Bi", "atoms": 4, "substrate": "bare RuO₂(110)", "series": ["Bi clusters on bare RuO₂(110), by the number of atoms", "Clusters of 4 atoms on bare RuO₂(110), by the metal", "Clusters of 4 Bi atoms, by the substrate"], "slab": "The slab was cut from the bulk crystal, with 3 trilayers. The lowest is held at the bulk's places. Its cell has 108 atoms. This slab's lowest state is magnetic in r²SCAN+rVV10, and more weakly so in RPBE, which wasn't checked against a measurement.", "method": "Plane-wave PAW DFT, with a dipole correction, a 3×3 k-mesh and 0.15 eV of Gaussian smearing, from which the energies are extrapolated to none. PBEsol (cutoff 510 eV) chose the structures. r²SCAN+rVV10 (570 eV) and RPBE (510 eV) relaxed those again wherever they give a value, with no wider search. All are on r²SCAN+rVV10's lattice. In the DFT code each final energy had a search for lower electronic states with collinear spins, which doesn't try every magnetic order. There is no spin–orbit, zero-point or thermal term, and no vibrations were calculated. The free atom is in each method's lowest state, which needn't be the real atom's.", "search": "The learned potentials PET-MAD-S v1.6.0 and PET-OMat-S v1.0.0 (with D3) and a third one relaxed 450 random, grown and altered starts, and any that split or came within 4.3 Å of its periodic image was dropped. PBEsol at 450 eV on a 2×2 k-mesh shifted off Γ began to relax 20 of their low structures, and went on with 5, of which 2 had the full settings. A potential also chose some of the relaxations' steps, but every structure here ends on DFT's own forces (at most 0.06 eV/Å, or 0.08 in the other relaxed methods).", "definitions": "A cluster is heaped if an atom sits on top of others, or stands over 1.2 Å above one and clearly further from the slab, so an upright one counts. Any other is called flat, and can be tilted, puckered or even three-dimensional. Either may be a saddle. One under which a bond of the slab has parted counts apart, as reacted. Reactions, alloying and defects weren't searched for. But for their difference, the energies are of the lower of flat and heaped, and a positive binding is a gain.", "known_errors": "This method missed our own marks against measurements. In r²SCAN+rVV10, dimers' binding on metals had a median error of 47% (0.09 eV; always guessing the measured median gives 34%), too strong in 6 of 14, with the right sign in 10 of 11 changes over 0.1 eV. Lone atoms' binding, nearly all on metals, had a median error of 26% (0.53 eV; always guessing the measured median gives 15%), too strong in 21 of 26, with the right sign in 48 of 62 changes over 0.1 eV. Whether the flat cluster of six is the lower gave the observed wetting in 50 of 59 pairs, and wrongly said 'wets' in 9 and 'does not wet' in 0, while guessing that metals alone are wetted gets 50. No nitride, silica or passivated face was among these. A search of twice the effort from another seed, on 25 random pairs of this sort, ended over 0.1 eV lower for 8 of 129 structures and as much higher for 1 (by at most 1.2 eV, or 11% of that one's binding against free atoms). It found 6 forms that the first hadn't, and missed 3. With a denser mesh (and a metal one layer thicker) or a wider sheet, the binding per atom of 12 clusters of four against free atoms moved by at most 0.09 eV (2%). Heaped less flat moved by at most 0.11 eV (10% of its mean size), but for one case whose new search missed the lowest heap, by 2.0 eV.", "doubts": ["Some of these results are doubtful; see the notes after them."], "energies_eV": {"heaped less flat, for the whole cluster (positive if flat is lower)": {"PBEsol": 0.52, "r²SCAN+rVV10": 0.66, "RPBE": 0.2}, "binding per atom, against lone adatoms": {"PBEsol": 0.48, "r²SCAN+rVV10": 0.45, "RPBE": 0.53}, "binding of the last atom, against a lone adatom": {"PBEsol": 0.45, "r²SCAN+rVV10": 0.57, "RPBE": 0.63}, "binding per atom, against free atoms": {"PBEsol": 3.21, "r²SCAN+rVV10": 2.91, "RPBE": 2.23}, "binding against two clusters, of 2 and 2 atoms": {"PBEsol": 0.09, "r²SCAN+rVV10": 0.02, "RPBE": -0.09}}, "agreement_on_the_sign": {"heaped less flat, for the whole cluster (positive if flat is lower)": "all 3 methods agree", "binding per atom, against lone adatoms": "all 3 methods agree"}, "structures_in_PBEsol": {"surface_cell_ang": [[11.25, 0.0], [-4.16, 10.45]], "flat": {"shape": "planar", "raised_atoms": 0, "distances_between_neighbours_ang": [3.02, 3.02, 3.03], "each_atom's_nearest_in_the_slab_ang": ["O 2.15", "O 2.15", "O 2.18", "O 2.18"], "heights_over_the_clean_slab's_highest_atom_but_H_ang": [1.52, 1.52, 1.33, 1.33], "largest_move_of_a_slab_atom_but_H_ang": 0.2, "bader_charge_e": 2.24, "atoms'_Hirshfeld_moments_muB": [0.0, 0.0, 0.0, 0.0], "moment_of_the_cell_muB": 3.6, "work_function_eV": 4.16, "binding_within_the_cluster_lifted_off_and_frozen_eV": 6.15, "binding_of_that_frozen_cluster_to_the_slab_eV": 6.67, "distance_to_its_periodic_image_ang": 4.8, "atoms_from_its_middle_ang": ["Bi -0.71 -1.34 0.10", "Bi 0.71 1.34 0.10", "Bi -1.92 2.82 -0.10", "Bi 1.92 -2.82 -0.10"], "nearest_slab_atoms_ang": ["O -1.75 -2.58 -1.31", "O 1.75 2.58 -1.31", "O -0.87 4.26 -1.36", "O 0.87 -4.26 -1.36", "Ru -2.57 1.76 -2.58", "Ru 2.57 -1.76 -2.58", "O -3.21 3.65 -2.60", "O 3.21 -3.65 -2.60", "O -0.59 1.90 -2.61", "O 0.59 -1.90 -2.61", "Ru 0.00 0.00 -2.53", "O 1.98 0.11 -2.49", "O -1.98 -0.11 -2.49"]}, "heaped": {"shape": "three-dimensional", "raised_atoms": 1, "distances_between_neighbours_ang": [2.97, 2.97, 3.11, 3.19, 3.2], "each_atom's_nearest_in_the_slab_ang": ["O 2.56, O 2.75, O 2.90", "O 2.17", "O 2.18", "O 4.13"], "heights_over_the_clean_slab's_highest_atom_but_H_ang": [1.29, 1.4, 1.4, 3.47], "largest_move_of_a_slab_atom_but_H_ang": 0.2, "bader_charge_e": 1.75, "atoms'_Hirshfeld_moments_muB": [0.0, 0.0, 0.0, 0.0], "moment_of_the_cell_muB": 3.2, "work_function_eV": 4.35, "binding_within_the_cluster_lifted_off_and_frozen_eV": 7.89, "binding_of_that_frozen_cluster_to_the_slab_eV": 4.41, "distance_to_its_periodic_image_ang": 8.1, "atoms_from_its_middle_ang": ["Bi -0.96 -1.45 -0.60", "Bi 2.12 -0.65 -0.49", "Bi -1.41 1.72 -0.49", "Bi 0.26 0.39 1.58"], "nearest_slab_atoms_ang": ["O 2.59 1.05 -1.76", "O -0.03 2.83 -1.76", "O -1.12 -1.63 -3.15", "O -0.87 -3.97 -1.72", "O 2.87 -1.33 -3.11", "O -2.34 2.19 -3.09", "O -3.41 -2.31 -1.90", "Ru -1.70 0.29 -3.05", "Ru 0.87 -1.44 -3.06", "Ru -2.16 -3.25 -3.04", "Ru 3.95 0.28 -3.04", "Ru -1.26 3.81 -3.03", "O 0.26 0.44 -3.07"]}}, "lone_adatom": {"binding_against_the_free_atom_eV": {"PBEsol": 2.73, "r²SCAN+rVV10": 2.45, "RPBE": 1.7}, "in_PBEsol": {"each_atom's_nearest_in_the_slab_ang": ["O 2.13, O 2.25"], "heights_over_the_clean_slab's_highest_atom_but_H_ang": [1.01], "largest_move_of_a_slab_atom_but_H_ang": 0.27, "bader_charge_e": 1.07, "atoms'_Hirshfeld_moments_muB": [0.0], "moment_of_the_cell_muB": 5.1, "work_function_eV": 4.62}}, "free_atom's_unpaired_electrons": {"PBEsol": 3.0, "r²SCAN+rVV10": 3.0, "RPBE": 3.0}, "clean_slab_in_PBEsol": {"work_function_eV": 5.39}, "other_runs": "Those of the lone adatom, the clean slab and the other references are in this pair's record of two atoms, and each smaller cluster's in its own.", "notes_on_the_results": {"doubts": ["The clean slab is magnetic in PBEsol, r²SCAN+rVV10 and RPBE, which may be an artefact, and the energies there include whatever of that magnetism the metal quenches."]}, "run_times": ["relaxations with a learned potential, and not DFT, 5 runs (112 atoms): 1 to 28 s each on one shared H100.", "search for a cluster's structures on the learned potential PET-MAD-S v1.6.0 (112 atoms): 520 s on 8 vCPUs (Intel Xeon).", "search for a cluster's structures on the learned potential PET-OMat-S v1.0.0 (112 atoms): 863 s on 8 vCPUs (AMD EPYC).", "PBEsol points of a first look at a cluster, in the DFT code, 9 runs (112 atoms): 14 to 17 s each on one H100.", "PBEsol points of a first look at a cluster (first steps chosen on PET-MAD-S v1.6.0, corrected to them), in the DFT code, 6 runs (112 atoms): 26 to 31 s each on one H100.", "PBEsol points of a first look at a cluster (first steps chosen on PET-OMat-S v1.0.0, corrected to them), in the DFT code, 5 runs (112 atoms): 21 to 28 s each on one H100.", "PBEsol points that relax a cluster, in the DFT code, 2 runs (112 atoms): 22 to 29 s each on one H100.", "PBEsol points that relax a cluster, with the search for lower states, in the DFT code, 2 runs (112 atoms): 87 to 118 s each on one H100.", "r²SCAN+rVV10 points that relax a cluster, with the search for lower states, in the DFT code, 2 runs (112 atoms): 101 to 109 s each on one H100.", "RPBE points that relax a cluster, with the search for lower states, in the DFT code, 2 runs (112 atoms): 101 to 102 s each on one H100.", "PBEsol single points of a cluster lifted off its slab, with the search for lower states, in the DFT code, 2 runs (4 atoms): 9 to 10 s each on one H100."]}